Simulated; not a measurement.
{"formula": "InMo2O7F", "space_group": "P2/c", "property": "orbital make-up of the electronic states", "method": {"name": "r²SCAN, with Löwdin's projections of the states", "program": "our DFT code", "known_error": "In our tests on 61 crystals, our DFT code and VASP agreed within 0.05 eV on a centre and 1 point on a share nine times in ten, but another choice of orbitals often changes a share by 10 to 60% of itself, and typically moves a centre by 0.1 eV, or by 0.3 for an early metal's d and 0.7 for a metal's p."}, "notes": ["Our DFT code projects the states on free atoms' orbitals, made orthogonal by Löwdin's method, and our own script averages over energy, so counts and shares are approximate.", "A shell's centre is the mean energy of the middle 80% of its filled states, over all its element's atoms, and its marks are the means around their 10% and 90% points. Its count includes its share of the bonds, so a formally empty shell has one too.", "What a shell has below the lowest energy that is counted, as in the 2s bands of N, O and F, is left out, so its count can be short.", "Energies are from the valence-band top, and states are counted down to −12 eV, or −17 for In 5s. A shell may have gaps between its marks, so its centre is a mean and needn't be a level. Weight in a distant band can pull a mark far out, and the centre too.", "The shares of the highest filled and the lowest empty state are means over any states that are degenerate with them. Those within 0.3 eV can differ, since a flatter band nearby can outweigh that state.", "The rest of the states lies in shells that aren't named, such as most elements' outer s, or in no orbital, as between the atoms. Most metals' empty p shells aren't projected on, so their neighbours' counts and shares take in part of that weight.", "These states are calculated without spin–orbit coupling, which would split In 5p.", "The remaining notes are on the crystal's structure and ground state.", "The gap in r²SCAN is typically 20 to 30% too narrow, by our tests."], "values": {"filled_shells": {"In 5s": {"electrons_per_atom": 0.4, "centre_eV": -5.59, "lower_mark_eV": -6.4, "upper_mark_eV": -2.7}, "In 5p": {"electrons_per_atom": 0.6, "centre_eV": -3.98, "lower_mark_eV": -5.4, "upper_mark_eV": -1.7}, "Mo 4d": {"electrons_per_atom": 3.3, "centre_eV": -3.89, "lower_mark_eV": -5.4, "upper_mark_eV": -2.2}, "O 2p": {"electrons_per_atom": 4.7, "centre_eV": -2.25, "lower_mark_eV": -4.9, "upper_mark_eV": -0.5}, "F 2p": {"electrons_per_atom": 5.5, "centre_eV": -2.95, "lower_mark_eV": -5.1, "upper_mark_eV": -2.1}}, "shares_within_0.3_eV_of_the_valence_band_top_percent": {"O 2p": 98, "the rest": 1}, "shares_within_0.3_eV_of_the_conduction_band_bottom_percent": {"Mo 4d": 55, "O 2p": 24, "In 5s": 14, "In 5p": 1, "the rest": 6}, "shares_of_the_highest_filled_state_percent": {"O 2p": 99, "the rest": 1}, "shares_of_the_lowest_empty_state_percent": {"Mo 4d": 51, "In 5s": 23, "O 2p": 20, "the rest": 6}}, "structure": {"cell": {"a": 4.138, "b": 6.387, "c": 11.281, "beta": 90.42}, "sites": [["In", "2e", 0, 0.2086, 0.25], ["Mo", "4g", 0.0946, 0.3226, 0.5934], ["O", "2e", 0, 0.5592, 0.25], ["O", "4g", 0.0018, 0.3489, 0.0675], ["O", "4g", 0.0142, 0.0637, 0.6311], ["O", "4g", 0.4934, 0.3356, 0.9038], ["F", "2f", 0.5, 0.2079, 0.25]], "relaxed_in": "r²SCAN", "starting_structure": "a guess, made by putting other elements into another crystal's structure, and relaxing or resizing it with learned potentials"}, "ground_state": {"method": "r²SCAN", "program": "our DFT code", "energy_above_hull_meV_per_atom": 0, "magnetic_order": "none"}, "run_times": {"this_property": ["Our DFT code, r²SCAN single point with density of states (22 atoms, 72 k-points, 630-point k-mesh for the density of states): 40 s on 16 vCPUs (AMD EPYC)."]}}